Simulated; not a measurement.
{"material": "P2₁/c MoO₂(010) on P-3m1 CaMg₂Bi₂(0001)", "family": "metals on semiconductors and insulators", "design": {"substrate": "CaMg2Bi2", "film": "MoO2", "fit": 1}, "method": "One abrupt interface between two stoichiometric slabs in vacuum, at 0 K, with the film strained to the substrate. Indices are on the axes of each space group's standard setting. Each crystal was relaxed beforehand in r²SCAN+rVV10 in VASP. The learned potential PET-MAD ranked its faces and endings, and with D3 chose the arrangement, and but for magnetic metals and some other magnets set the film's thinning and inner displacements and each slab's far face, which DFT holds as they are. r²SCAN+rVV10 in our DFT code (PAW, 480 eV, dipole correction) relaxed up to 6 Å on each side of the interface, and the same atoms of each slab alone, for up to three pairs of endings. The values are those of the pair with the highest work of separation less the cost of its two cuts, which is the potential's less what the bare slabs gain in DFT. Band edges are those of the unstrained bulk crystals in HSE06, plus any spin–orbit shift, lined up by the atoms' potentials in each slab's middle, and followed to the interface along any field there. The spin–orbit shifts of CaMg₂Bi₂ are HSE06's own, on that build. They're how far the whole zone's edges move, against the mean potential, when the coupling is turned on.", "check_against_measurements": {"summary": "The barriers were compared with published measurements on 249 pairs, whatever face was measured and with a pair's two barriers related by its measured gap, and were 0.45 eV off for electrons and 0.53 for holes (root mean square), with the largest misses on wide gaps. Their differences between two substrates under one metal beat predicting none, though for electrons only narrowly without the gaps of over 5 eV, but those between two metals on one substrate didn't: they were 0.44 eV off against 0.38, though 70% of those measured at 0.2 eV or more had the right sign. The works were compared with those of 62 pairs, mostly from liquid drops on ceramics or glass and then raised by 28% (the median by which the solid metals' calculated surface energies exceed their liquids' measured surface tensions), and were 0.76 J/m² too high on average, most of all on nitrides, SiC and diamond, and their differences were worse than predicting none (1.04 against 0.54 J/m²). The dipole is unchecked. Where two metals' barriers were calculated to differ by 0.65 eV or more, the measured difference was typically a third of that, so a ranking of metals is the calculation's, and may not hold in real contacts. The 25 electron barriers that were calculated at 0.6 eV or less, with 1.5 eV or more for holes, were 0.5 eV too low on average. About a fifth of the library was added after this comparison: most of its magnets, ordered alloys and semimetals, every crystal of over 24 atoms, and those with Pr, Nd or a noble gas. Eleven electron barriers with those metals, seven of them Cr's, were then 0.77 eV off, or 0.43 without Cr on BN, which was 2.2 eV too low. Three more were stopped unfinished.", "properties": {"electron barrier": {"bar": "missed, with an error in a change of substrate of 0.63 eV, against a bar of 0.40 and 1.31 for predicting no change", "least_change_taken_as_resolved": "0.65 eV"}, "hole barrier": {"bar": "missed, with an error in a change of substrate of 0.80 eV, against a bar of 0.40 and 1.71 for predicting no change", "least_change_taken_as_resolved": "0.8 eV"}}, "failed": {"a barrier's change between two metals on one substrate": "an error of 0.44 eV, against a bar of 0.40 and 0.38 for predicting no change", "work of separation": "an error in a change of 1.04 J/m², against a bar of 0.45 and 0.54 for predicting no change"}}, "known_limit": "Against measurements of liquid metals on crystals with a gap, this method's works of separation did worse than predicting no change. They are those of ideal, clean faces, and can be many times the measured ones, above all on diamond, SiC and nitrides.", "warnings": ["MoO₂ is taken to have no magnetic order, and so has no spin here, whether or not r²SCAN would give it a moment.", "Nothing tests how far the two crystals would react in time, or whether this interface could be grown. Other faces, endings or oxygen contents can give very different values."], "caution": "Some of these results are doubtful; see the notes after them.", "substrate": {"formula": "CaMg2Bi2", "space_group": "P-3m1", "lattice_lengths_A": [4.734, 4.734, 7.651], "face": "(0001)", "cells_in_the_ending": 1, "outer_planes_before_relaxing": "Mg, Bi at 1.0 Å, Ca at 2.8 Å", "on_the_relaxed_bare_face": "each element's outermost atom lies at a depth of 0.0 Å for Mg, 0.6 Å for Bi and 2.6 Å for Ca", "hse06_gap_eV": 0.5, "r2scan_rvv10_gap_without_spin_orbit_coupling_eV": 1.05, "spin_orbit_coupling_included": true, "bare_ionisation_energy_eV": 3.23, "bare_electron_affinity_eV": 2.72}, "film": {"formula": "MoO2", "space_group": "P2_1/c", "lattice_lengths_A": [5.534, 4.865, 5.636], "face": "(010)", "cells_in_the_ending": 1, "outer_planes_before_relaxing": "O₂, Mo₂ at 1.1 Å, O₂ at 2.1 Å, O₂ at 2.5 Å", "on_the_relaxed_bare_face": "each element's outermost atom lies at a depth of 0.0 Å for O and 1.3 Å for Mo", "note": "The lattice lengths are the unstrained crystal's, and the bare levels the strained film's.", "bare_work_function_eV": 6.2}, "fit": "3 cells of MoO₂(010) on 4 of CaMg₂Bi₂(0001), with [201] along [11-20], in 77.6 Å² and 150 atoms; the film is strained by −1.0% and −3.1% in the plane and +2.5% along its normal", "values": {"electron_barrier_eV": null, "hole_barrier_eV": null, "work_of_separation_J_per_m2": 1.07, "shortest_distance_across_A": 1.97, "interface_dipole_eV": null}, "standard_errors": {"electron_barrier_eV": null, "hole_barrier_eV": null, "interface_dipole_eV": null}, "definitions": {"electron_barrier_eV": "The substrate's conduction edge less the Fermi level.", "hole_barrier_eV": "The Fermi level less the substrate's valence edge.", "work_of_separation_J_per_m2": "The energy to part the interface into two relaxed slabs, with the film still strained.", "shortest_distance_across_A": "The shortest distance between an atom of the substrate and one of the film.", "interface_dipole_eV": "How far joining raises the film's levels against the substrate's, from where a common vacuum level puts them.", "standard_errors": "Rough allowances for tied endings, a field in a slab, charge in r²SCAN's bands or a semimetal's gap on the k-mesh. They aren't statistical, and leave out the method's own error."}, "search": ["the learned potential PET-MAD, with D3's dispersion, relaxed 32 placings, and has a work of separation of 0.97 J/m² for this one", "CaMg₂Bi₂ ends, before relaxing and in one cell of its face, in Mg, Bi at 1.0 Å, Ca at 2.8 Å", "MoO₂ ends, before relaxing and in one cell of its face, in O₂, Mo₂ at 1.1 Å, O₂ at 2.1 Å, O₂ at 2.5 Å"], "other_endings": [], "bonding": "shortest distance across 1.97 Å (O–Mg, the film's atom first); contacts within 1.17 times their covalent radii and 0.7 Å of both atoms' shortest: O–Mg 7.7 per nm² at 1.97–2.11 Å, Mo–Bi 1.3 per nm² at 3.23 Å", "structure": {"cell_A": [[9.468, 0.0, 0.0], [-4.734, 8.2, 0.0], [0.0, 0.0, 50.4]], "symbols": "Mg Bi Ca Bi Mg Mg Bi Ca Bi Mg Mg Bi Ca Bi Mg Mg Bi Ca Bi Mg Mg Bi Ca Bi Mg Mg Bi Ca Bi Mg Mg Bi Ca Bi Mg Mg Bi Ca Bi Mg Mg Bi Ca Bi Mg Mg Bi Ca Bi Mg Mg Bi Ca Bi Mg Mg Bi Ca Bi Mg O O Mo Mo O O O O Mo Mo O O O O Mo Mo O O O O Mo Mo O O O O Mo Mo O O O O Mo Mo O O O O Mo Mo O O O O Mo Mo O O O O Mo Mo O O O O Mo Mo O O O O Mo Mo O O O O Mo Mo O O O O Mo Mo O O O O Mo Mo O O O O Mo Mo O O", "substrate_atoms": 60, "positions_from_the_learned_potential_A": [[2.37, 1.37, 7.65], [0.0, 2.74, 8.27], [0.0, 0.0, 10.24], [2.37, 1.37, 12.1], [0.0, 2.73, 13.09], [2.37, 1.37, 15.06], [0.0, 2.73, 16.05], [0.0, 0.0, 17.9], [2.37, 1.37, 19.75], [0.0, 2.73, 20.74], [2.37, 1.37, 22.71], [-0.01, 2.72, 23.68], [4.65, 8.03, 25.61], [2.24, 1.19, 27.12], [-0.05, 3.1, 28.5], [-0.0, 5.47, 7.65], [-2.37, 6.84, 8.27], [-2.36, 4.1, 10.24], [0.0, 5.47, 12.1], [-2.37, 6.83, 13.09], [0.0, 5.47, 15.06], [-2.37, 6.83, 16.05], [-2.37, 4.1, 17.9], [0.0, 5.47, 19.75], [-2.37, 6.83, 20.74], [0.0, 5.47, 22.71], [-2.37, 6.85, 23.69], [-2.34, 4.19, 25.61], [0.16, 5.65, 27.25], [-2.43, 6.66, 28.38], [7.1, 1.37, 7.65], [4.73, 2.74, 8.27], [4.74, 0.0, 10.24], [7.1, 1.37, 12.1], [4.73, 2.73, 13.09], [7.1, 1.37, 15.06], [4.73, 2.73, 16.05], [4.73, 0.0, 17.9], [7.1, 1.37, 19.75], [4.73, 2.73, 20.74], [7.1, 1.37, 22.71], [4.74, 2.75, 23.67], [4.82, 0.08, 25.57], [7.2, 1.54, 27.28], [4.53, 2.37, 28.46], [4.73, 5.47, 7.65], [2.37, 6.84, 8.27], [2.37, 4.1, 10.24], [4.73, 5.47, 12.1], [2.37, 6.83, 13.09], [4.73, 5.47, 15.06], [2.37, 6.83, 16.05], [2.37, 4.1, 17.9], [4.73, 5.47, 19.75], [2.37, 6.83, 20.74], [4.73, 5.47, 22.71], [2.36, 6.81, 23.67], [2.36, 4.02, 25.61], [4.63, 5.21, 27.49], [2.62, 7.16, 28.55], [5.91, 5.2, 42.75], [-1.37, 3.41, 42.46], [2.37, 1.93, 41.38], [0.12, 3.12, 41.3], [4.22, 2.11, 40.52], [6.58, 0.86, 40.43], [6.55, 3.54, 40.0], [-0.55, 2.02, 39.94], [4.94, 3.12, 38.91], [7.11, 1.98, 38.85], [3.12, 3.06, 37.96], [5.48, 1.54, 37.85], [5.48, 4.29, 37.5], [-1.6, 3.07, 37.41], [2.37, 1.98, 36.45], [0.19, 3.09, 36.38], [4.18, 2.02, 35.43], [6.55, 0.8, 35.34], [6.54, 3.56, 34.99], [-0.55, 2.0, 34.88], [4.91, 3.11, 33.96], [7.09, 1.98, 33.93], [3.1, 3.06, 32.85], [5.49, 1.54, 32.81], [5.5, 4.24, 32.35], [-1.62, 3.01, 32.42], [2.41, 1.98, 31.49], [0.17, 3.1, 31.53], [4.05, 1.81, 30.31], [1.36, 7.95, 30.02], [1.18, 2.47, 42.75], [3.36, 0.68, 42.46], [2.37, 7.39, 41.38], [4.85, 0.38, 41.3], [4.22, 7.57, 40.52], [-2.89, 6.33, 40.43], [1.82, 0.81, 40.0], [-0.55, 7.49, 39.94], [0.2, 0.38, 38.91], [-2.36, 7.45, 38.85], [7.85, 0.33, 37.96], [-3.98, 7.0, 37.85], [0.75, 1.56, 37.5], [3.13, 0.34, 37.41], [2.37, 7.45, 36.45], [4.92, 0.36, 36.38], [4.17, 7.48, 35.44], [-2.91, 6.27, 35.34], [1.81, 0.8, 34.97], [-0.56, 7.49, 34.87], [0.18, 0.33, 33.98], [-2.38, 7.42, 33.9], [7.83, 0.32, 32.92], [-4.0, 6.97, 32.79], [0.72, 1.45, 32.39], [3.1, 0.3, 32.32], [2.41, 7.43, 31.58], [4.95, 0.4, 31.45], [3.82, 7.16, 30.25], [-2.78, 6.22, 30.29], [1.18, 7.94, 42.75], [3.36, 6.15, 42.46], [-2.36, 4.66, 41.38], [4.85, 5.85, 41.3], [-0.52, 4.84, 40.52], [1.84, 3.59, 40.43], [1.82, 6.28, 40.0], [4.19, 4.76, 39.94], [0.2, 5.85, 38.91], [2.38, 4.72, 38.85], [-1.61, 5.8, 37.96], [0.75, 4.27, 37.85], [0.75, 7.02, 37.5], [3.13, 5.8, 37.41], [-2.36, 4.72, 36.45], [4.92, 5.82, 36.38], [-0.56, 4.75, 35.44], [1.83, 3.53, 35.33], [1.82, 6.28, 34.98], [4.19, 4.77, 34.85], [0.18, 5.82, 34.0], [2.38, 4.71, 33.9], [-1.62, 5.77, 32.92], [0.74, 4.28, 32.83], [0.69, 6.93, 32.4], [3.11, 5.72, 32.3], [-2.28, 4.74, 31.52], [4.99, 5.88, 31.34], [-0.96, 4.06, 30.2], [1.29, 2.61, 29.99]], "relaxed_positions_A": [[2.37, 1.37, 7.65], [0.0, 2.74, 8.27], [0.0, 0.0, 10.24], [2.37, 1.37, 12.1], [0.0, 2.73, 13.09], [2.37, 1.37, 15.06], [0.0, 2.73, 16.05], [0.0, 0.0, 17.9], [2.37, 1.37, 19.75], [0.0, 2.73, 20.74], [2.37, 1.37, 22.71], [0.0, 2.73, 23.69], [4.62, 8.11, 25.54], [2.24, 1.17, 27.08], [0.05, 3.02, 28.44], [-0.0, 5.47, 7.65], [-2.37, 6.84, 8.27], [-2.36, 4.1, 10.24], [0.0, 5.47, 12.1], [-2.37, 6.83, 13.09], [0.0, 5.47, 15.06], [-2.37, 6.83, 16.05], [-2.37, 4.1, 17.9], [0.0, 5.47, 19.75], [-2.37, 6.83, 20.74], [0.0, 5.47, 22.71], [-2.37, 6.84, 23.72], [-2.32, 4.17, 25.64], [0.16, 5.65, 27.32], [-2.35, 6.68, 28.42], [7.1, 1.37, 7.65], [4.73, 2.74, 8.27], [4.74, 0.0, 10.24], [7.1, 1.37, 12.1], [4.73, 2.73, 13.09], [7.1, 1.37, 15.06], [4.73, 2.73, 16.05], [4.73, 0.0, 17.9], [7.1, 1.37, 19.75], [4.73, 2.73, 20.74], [7.1, 1.37, 22.71], [4.74, 2.75, 23.7], [4.84, 0.02, 25.51], [7.21, 1.5, 27.27], [4.62, 2.19, 28.38], [4.73, 5.47, 7.65], [2.37, 6.84, 8.27], [2.37, 4.1, 10.24], [4.73, 5.47, 12.1], [2.37, 6.83, 13.09], [4.73, 5.47, 15.06], [2.37, 6.83, 16.05], [2.37, 4.1, 17.9], [4.73, 5.47, 19.75], [2.37, 6.83, 20.74], [4.73, 5.47, 22.71], [2.37, 6.8, 23.67], [2.37, 4.07, 25.66], [4.65, 5.07, 27.97], [2.69, 7.2, 28.59], [5.89, 5.07, 42.64], [-1.39, 3.28, 42.35], [2.35, 1.79, 41.28], [0.1, 2.98, 41.19], [4.2, 1.97, 40.41], [6.56, 0.73, 40.33], [6.53, 3.41, 39.9], [-0.57, 1.89, 39.83], [4.92, 2.98, 38.8], [7.09, 1.85, 38.75], [3.1, 2.93, 37.85], [5.46, 1.4, 37.74], [5.46, 4.16, 37.39], [-1.62, 2.94, 37.31], [2.35, 1.85, 36.34], [0.17, 2.96, 36.27], [4.15, 1.89, 35.32], [6.54, 0.7, 35.28], [6.52, 3.45, 34.86], [-0.56, 1.89, 34.74], [4.9, 2.99, 33.83], [7.04, 1.86, 33.84], [3.09, 2.88, 32.77], [5.43, 1.36, 32.76], [5.46, 4.08, 32.21], [-1.71, 2.77, 32.22], [2.49, 1.72, 31.41], [0.08, 2.98, 31.46], [3.91, 1.41, 30.05], [1.44, 7.89, 30.07], [1.16, 2.34, 42.64], [3.34, 0.55, 42.35], [2.35, 7.26, 41.28], [4.83, 0.25, 41.19], [4.2, 7.44, 40.41], [-2.91, 6.19, 40.33], [1.8, 0.68, 39.9], [-0.57, 7.36, 39.83], [0.18, 0.25, 38.8], [-2.38, 7.32, 38.75], [7.83, 0.19, 37.85], [-4.0, 6.87, 37.74], [0.73, 1.42, 37.39], [3.11, 0.2, 37.31], [2.35, 7.32, 36.34], [4.9, 0.22, 36.27], [4.17, 7.36, 35.34], [-2.93, 6.15, 35.27], [1.8, 0.67, 34.85], [-0.56, 7.35, 34.74], [0.18, 0.19, 33.86], [-2.44, 7.24, 33.81], [7.8, 0.16, 32.93], [-4.07, 6.79, 32.74], [0.7, 1.26, 32.18], [3.01, 0.05, 32.23], [2.46, 7.31, 31.56], [4.79, 0.26, 31.4], [3.89, 7.28, 30.32], [-2.67, 6.25, 30.31], [1.16, 7.8, 42.64], [3.34, 6.01, 42.35], [-2.38, 4.53, 41.28], [4.83, 5.72, 41.19], [-0.54, 4.71, 40.41], [1.82, 3.46, 40.33], [1.8, 6.14, 39.9], [4.17, 4.62, 39.83], [0.18, 5.71, 38.8], [2.36, 4.58, 38.75], [-1.63, 5.66, 37.85], [0.73, 4.13, 37.74], [0.73, 6.89, 37.39], [3.11, 5.67, 37.31], [-2.38, 4.58, 36.34], [4.9, 5.69, 36.27], [-0.57, 4.62, 35.34], [1.81, 3.42, 35.23], [1.81, 6.17, 34.84], [4.16, 4.65, 34.73], [0.17, 5.69, 33.87], [2.34, 4.58, 33.78], [-1.68, 5.56, 32.88], [0.7, 4.11, 32.73], [0.65, 6.72, 32.18], [3.05, 5.54, 32.07], [-2.32, 4.6, 31.38], [5.02, 5.69, 31.12], [-0.99, 3.86, 30.07], [1.26, 2.47, 30.01]], "largest_force_eV_per_A": 0.076}, "notes_on_the_results": {"warnings": ["The Fermi level has reached r²SCAN's own valence band, whose carriers hold it back, so the barriers are less sure. The edges are read just behind the relaxed atoms.", "The comparison with measurements had no search of the whole zone, and took every spin–orbit shift from r²SCAN, so it doesn't test how the edges of CaMg₂Bi₂ are found here."], "why_null": "Values of electron_barrier_eV, hole_barrier_eV and interface_dipole_eV that aren't known to be sound are left out."}, "run_times": ["structure search with the learned potential PET-MAD and D3 (150 atoms): 309 s on 16 vCPUs (AMD EPYC).", "r²SCAN+rVV10 potentials and edges of a bulk crystal in our DFT code (5 atoms): 5 s on 16 vCPUs (AMD EPYC).", "HSE06 band edges of a bulk crystal in our DFT code (5 atoms): 15 s on 16 vCPUs (AMD EPYC).", "r²SCAN+rVV10 relaxation of a slab in our DFT code, 3 runs (60 to 150 atoms): 39 to 1,990 s each on 16 vCPUs (Intel Xeon).", "r²SCAN+rVV10 single point of a slab in our DFT code, 3 runs (60 to 150 atoms): 77 to 405 s each on 16 vCPUs (Intel Xeon).", "HSE06 band edges of CaMg₂Bi₂, at listed points and over the zone, in our DFT code (5 atoms): 13 s on 16 vCPUs (AMD EPYC).", "HSE06 band edges of CaMg₂Bi₂ over the zone, without and with spin–orbit coupling, each started from r²SCAN, in our DFT code (5 atoms): 109 s on 16 vCPUs (Intel Xeon)."]}